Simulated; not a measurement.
{"material": "F-43m TiPtSn(110) on P2₁/m TiS₃(001)", "family": "junctions of semiconductors and insulators", "design": {"substrate": "TiS3", "film": "TiPtSn", "fit": 1}, "method": "One abrupt interface between two stoichiometric slabs in vacuum, at 0 K, with the film strained to the substrate. Indices are on the axes of each space group's standard setting. Each crystal was relaxed beforehand in r²SCAN+rVV10 in VASP. The learned potential PET-MAD ranked its faces and endings, and with D3 chose the arrangement, and but for magnetic metals and some other magnets set the film's thinning and inner displacements and each slab's far face, which DFT holds as they are. r²SCAN+rVV10 in our DFT code (PAW, 480 eV, dipole correction) relaxed up to 6 Å on each side of the interface, and the same atoms of each slab alone, for up to three pairs of endings. The values are those of the pair with the highest work of separation less the cost of its two cuts, which is the potential's less what the bare slabs gain in DFT. Band edges are those of the unstrained bulk crystals in HSE06, plus any spin–orbit shift from r²SCAN in VASP, lined up by the atoms' potentials in each slab's middle, and followed to the interface along any field there.", "check_against_measurements": {"summary": "The valence offsets were compared with published measurements on 103 pairs, whatever face was measured, and the conduction offsets on 40, many of them derived from measured gaps. They were 0.91 and 0.93 eV off (root mean square). Half of the valence offsets were within 0.38 eV, but 19 missed by over 1 eV, and the worst by 3.9 eV. Sorted afterwards, those with a face that is said to be made neutral by a partly filled plane, or with a warning of a field, did no better than predicting no change, and those with a gap of over 6 eV were about 1.2 eV off. The work and the dipole are unchecked. About a fifth of the library was added after this comparison: most of its magnets, ordered alloys and semimetals, every crystal of over 24 atoms, and those with Pr, Nd or a noble gas.", "properties": {"valence offset": {"bar": "missed, with a mean error in a change of 0.92 eV, against a bar of 0.35 and 1.76 for predicting no change", "least_change_taken_as_resolved": "0.95 eV"}, "conduction offset": {"bar": "missed, with a mean error in a change of 0.70 eV, against a bar of 0.35 and 1.42 for predicting no change", "least_change_taken_as_resolved": "0.95 eV"}}}, "known_limit": "Our DFT code often warns that a k-mesh, which is shifted off Γ, lacks the crystal's symmetry. For 107 bulk crystals with that warning, the HSE06 gaps were within 0.1 eV of VASP's. Its effect on the slabs is untested.", "warnings": ["Nothing tests how far the two crystals would react in time, or whether this interface could be grown. Other faces, endings or oxygen contents can give very different values."], "caution": "Some of these results are doubtful; see the notes after them.", "substrate": {"formula": "TiS3", "space_group": "P2_1/m", "lattice_lengths_A": [4.988, 3.403, 8.81], "face": "(001)", "cells_in_the_ending": 1, "outer_planes_before_relaxing": "S₂, Ti at 1.5 Å, S at 2.4 Å", "on_the_relaxed_bare_face": "each element's outermost atom lies at a depth of 0.0 Å for S and 1.5 Å for Ti", "hse06_gap_eV": 1.09, "r2scan_rvv10_gap_without_spin_orbit_coupling_eV": 0.49, "spin_orbit_coupling_included": false, "bare_ionisation_energy_eV": 5.85, "bare_electron_affinity_eV": 4.76}, "film": {"formula": "TiPtSn", "space_group": "F-43m", "lattice_lengths_A": [6.178, 6.178, 6.178], "face": "(110)", "cells_in_the_ending": 1, "outer_planes_before_relaxing": "TiPtSn, TiPtSn at 2.2 Å", "on_the_relaxed_bare_face": "each element's outermost atom lies at a depth of 0.0 Å for Sn, 0.5 Å for Ti and 0.5 Å for Pt", "note": "The lattice lengths are the unstrained crystal's, and the bare levels the strained film's.", "hse06_gap_eV": 1.21, "r2scan_rvv10_gap_without_spin_orbit_coupling_eV": 0.99, "spin_orbit_coupling_included": true, "bare_ionisation_energy_eV": 4.89, "bare_electron_affinity_eV": 3.69}, "fit": "2 cells of TiPtSn(110) on 3 of TiS₃(001), with [001] along [1-10], in 50.9 Å² and 138 atoms; the film is strained by −1.1% and −4.6% in the plane and +2.7% along its normal", "values": {"valence_offset_eV": 0.19, "conduction_offset_eV": 0.31, "work_of_separation_J_per_m2": 1.16, "shortest_distance_across_A": 2.45, "interface_dipole_eV": -0.77, "alignment": "staggered (type II), with the lower conduction edge in TiS₃ and the higher valence edge in TiPtSn"}, "standard_errors": {}, "definitions": {"valence_offset_eV": "The film's valence edge less the substrate's.", "conduction_offset_eV": "The film's conduction edge less the substrate's.", "work_of_separation_J_per_m2": "The energy to part the interface into two relaxed slabs, with the film still strained.", "shortest_distance_across_A": "The shortest distance between an atom of the substrate and one of the film.", "interface_dipole_eV": "How far joining raises the film's levels against the substrate's, from where a common vacuum level puts them."}, "search": ["the learned potential PET-MAD, with D3's dispersion, relaxed 32 placings, and has a work of separation of 1.36 J/m² for this one", "TiS₃ ends, before relaxing and in one cell of its face, in S₂, Ti at 1.5 Å, S at 2.4 Å", "TiPtSn ends, before relaxing and in one cell of its face, in TiPtSn, TiPtSn at 2.2 Å"], "other_endings": [], "bonding": "shortest distance across 2.45 Å (Pt–S, the film's atom first); contacts within 1.17 times their covalent radii and 0.7 Å of both atoms' shortest: Pt–S 3.9 per nm² at 2.45 Å, Ti–S 3.9 per nm² at 2.46–2.47 Å, Sn–S 3.9 per nm² at 2.64 Å", "structure": {"cell_A": [[3.403, 4.988, 0.0], [-6.806, 4.988, 0.0], [0.0, 0.0, 61.44]], "symbols": "S S Ti S S Ti S S S S Ti S S Ti S S S S Ti S S Ti S S S S Ti S S Ti S S S S Ti S S Ti S S S S Ti S S Ti S S S S Ti S S Ti S S S S Ti S S Ti S S S S Ti S S Ti S S Ti Pt Sn Ti Pt Sn Ti Pt Sn Ti Pt Sn Ti Pt Sn Ti Pt Sn Ti Pt Sn Ti Pt Sn Ti Pt Sn Ti Pt Sn Ti Pt Sn Ti Pt Sn Ti Pt Sn Ti Pt Sn Ti Pt Sn Ti Pt Sn Ti Pt Sn Ti Pt Sn Ti Pt Sn Ti Pt Sn Ti Pt Sn Ti Pt Sn", "substrate_atoms": 72, "positions_from_the_learned_potential_A": [[-5.95, 4.88, 6.65], [-2.56, 6.91, 6.65], [-0.85, 5.89, 8.15], [-4.25, 3.4, 9.05], [-2.55, 5.89, 9.91], [-2.55, 8.38, 10.81], [-0.85, 7.36, 12.3], [-4.25, 4.4, 12.33], [-2.55, 6.02, 15.36], [-2.55, 8.05, 15.39], [-0.85, 7.02, 16.88], [-4.25, 4.53, 17.77], [-2.55, 7.02, 18.65], [-5.96, 4.53, 19.55], [-4.25, 3.51, 21.03], [-0.85, 5.53, 21.06], [-2.55, 7.16, 24.1], [-2.55, 9.18, 24.12], [-4.25, 3.17, 25.61], [-0.84, 5.65, 26.55], [-2.53, 8.15, 27.37], [-2.6, 5.69, 28.29], [-4.23, 4.51, 29.78], [-0.85, 6.72, 29.73], [0.86, 4.88, 6.65], [0.84, 1.92, 6.65], [-4.25, 5.89, 8.15], [-4.25, 8.39, 9.05], [-5.95, 5.89, 9.91], [0.85, 3.39, 10.81], [-4.25, 7.36, 12.3], [2.55, 4.4, 12.33], [-5.96, 6.02, 15.36], [0.85, 3.06, 15.39], [-4.25, 7.02, 16.88], [2.55, 4.53, 17.77], [0.85, 2.03, 18.65], [0.85, 4.53, 19.55], [-4.25, 8.49, 21.03], [-4.25, 5.53, 21.06], [0.85, 2.17, 24.1], [0.85, 4.2, 24.12], [-4.25, 8.16, 25.61], [-4.27, 5.68, 26.54], [0.84, 3.18, 27.36], [-5.95, 5.69, 28.36], [2.55, 4.28, 29.67], [-4.26, 7.09, 29.73], [-2.55, 4.88, 6.65], [-2.56, 1.92, 6.65], [-0.85, 0.9, 8.15], [-0.85, 3.4, 9.05], [0.85, 5.89, 9.91], [-2.55, 3.39, 10.81], [-0.85, 2.37, 12.3], [-0.85, 4.4, 12.33], [0.85, 6.02, 15.36], [-2.55, 3.06, 15.39], [-0.85, 2.03, 16.88], [-0.85, 4.53, 17.77], [-2.55, 2.03, 18.65], [-2.55, 4.53, 19.55], [-0.85, 3.51, 21.03], [2.55, 5.53, 21.06], [-2.55, 2.17, 24.1], [-2.55, 4.2, 24.12], [-0.85, 3.17, 25.61], [-0.83, 0.68, 26.55], [-2.56, 3.16, 27.37], [0.9, 5.63, 28.31], [-0.88, 4.53, 29.76], [-0.82, 1.92, 29.76], [-5.13, 6.77, 54.37], [-4.26, 4.31, 54.37], [-0.15, 6.68, 54.79], [-1.62, 8.11, 52.31], [-0.78, 5.63, 52.28], [-3.38, 5.62, 52.23], [-1.61, 4.38, 50.02], [-4.18, 4.38, 50.04], [-3.39, 9.34, 50.05], [-1.61, 8.12, 47.81], [-4.17, 8.12, 47.81], [-3.39, 5.6, 47.81], [-1.61, 4.38, 45.57], [-4.17, 4.38, 45.57], [0.02, 6.85, 45.57], [-1.61, 8.12, 43.32], [-0.77, 5.63, 43.32], [-3.39, 5.6, 43.32], [-1.61, 4.38, 41.08], [-4.17, 4.38, 41.08], [0.02, 6.85, 41.08], [-1.61, 8.12, 38.84], [-0.77, 5.63, 38.84], [-3.39, 5.6, 38.84], [-1.61, 4.38, 36.62], [-4.18, 4.38, 36.6], [0.02, 6.85, 36.61], [-1.62, 8.13, 34.4], [-0.78, 5.61, 34.4], [-3.39, 5.61, 34.39], [-1.57, 4.4, 32.12], [-4.16, 4.48, 32.17], [0.04, 6.95, 32.26], [-1.72, 4.27, 54.37], [-0.86, 1.82, 54.37], [-3.55, 9.18, 54.79], [1.78, 5.62, 52.31], [-4.18, 8.13, 52.28], [0.02, 3.13, 52.23], [-5.02, 6.87, 50.02], [-0.78, 1.88, 50.04], [0.01, 6.85, 50.05], [1.79, 5.63, 47.81], [-0.77, 5.63, 47.81], [0.02, 3.11, 47.81], [-5.02, 6.87, 45.57], [-0.77, 1.89, 45.57], [-3.39, 9.34, 45.57], [1.79, 5.63, 43.32], [-4.17, 8.12, 43.32], [0.02, 3.11, 43.32], [-5.02, 6.87, 41.08], [-0.77, 1.89, 41.08], [-3.39, 9.34, 41.08], [1.79, 5.63, 38.84], [-4.17, 8.12, 38.84], [0.02, 3.11, 38.84], [-5.02, 6.88, 36.62], [-0.77, 1.89, 36.6], [-3.39, 9.35, 36.61], [1.79, 5.63, 34.39], [-4.19, 8.11, 34.39], [0.02, 3.1, 34.39], [-4.98, 6.88, 32.08], [-0.74, 1.97, 32.17], [-3.4, 9.4, 32.2]], "relaxed_positions_A": [[-5.95, 4.88, 6.65], [-2.56, 6.91, 6.65], [-0.85, 5.89, 8.15], [-4.25, 3.4, 9.05], [-2.55, 5.89, 9.91], [-2.55, 8.38, 10.81], [-0.85, 7.36, 12.3], [-4.25, 4.4, 12.33], [-2.55, 6.02, 15.36], [-2.55, 8.05, 15.39], [-0.85, 7.02, 16.88], [-4.25, 4.53, 17.77], [-2.55, 7.02, 18.65], [-5.96, 4.53, 19.55], [-4.25, 3.51, 21.03], [-0.85, 5.53, 21.06], [-2.55, 7.16, 24.1], [-2.55, 9.18, 24.12], [-4.25, 3.17, 25.61], [-0.83, 5.65, 26.56], [-2.53, 8.15, 27.37], [-2.58, 5.7, 28.29], [-4.22, 4.47, 29.75], [-0.8, 6.73, 29.72], [0.86, 4.88, 6.65], [0.84, 1.92, 6.65], [-4.25, 5.89, 8.15], [-4.25, 8.39, 9.05], [-5.95, 5.89, 9.91], [0.85, 3.39, 10.81], [-4.25, 7.36, 12.3], [2.55, 4.4, 12.33], [-5.96, 6.02, 15.36], [0.85, 3.06, 15.39], [-4.25, 7.02, 16.88], [2.55, 4.53, 17.77], [0.85, 2.03, 18.65], [0.85, 4.53, 19.55], [-4.25, 8.49, 21.03], [-4.25, 5.53, 21.06], [0.85, 2.17, 24.1], [0.85, 4.2, 24.12], [-4.25, 8.16, 25.61], [-4.25, 5.68, 26.55], [0.85, 3.17, 27.37], [-5.97, 5.67, 28.36], [2.57, 4.29, 29.67], [-4.23, 7.09, 29.76], [-2.55, 4.88, 6.65], [-2.56, 1.92, 6.65], [-0.85, 0.9, 8.15], [-0.85, 3.4, 9.05], [0.85, 5.89, 9.91], [-2.55, 3.39, 10.81], [-0.85, 2.37, 12.3], [-0.85, 4.4, 12.33], [0.85, 6.02, 15.36], [-2.55, 3.06, 15.39], [-0.85, 2.03, 16.88], [-0.85, 4.53, 17.77], [-2.55, 2.03, 18.65], [-2.55, 4.53, 19.55], [-0.85, 3.51, 21.03], [2.55, 5.53, 21.06], [-2.55, 2.17, 24.1], [-2.55, 4.2, 24.12], [-0.85, 3.17, 25.61], [-0.81, 0.67, 26.53], [-2.55, 3.17, 27.38], [0.94, 5.61, 28.32], [-0.84, 4.56, 29.82], [-0.8, 1.89, 29.73], [-5.21, 6.78, 54.38], [-4.35, 4.32, 54.38], [-0.23, 6.69, 54.8], [-1.7, 8.12, 52.32], [-0.86, 5.64, 52.29], [-3.47, 5.63, 52.24], [-1.7, 4.39, 50.03], [-4.26, 4.39, 50.05], [-3.47, 9.35, 50.06], [-1.7, 8.13, 47.82], [-4.26, 8.13, 47.82], [-3.47, 5.61, 47.82], [-1.7, 4.39, 45.58], [-4.26, 4.39, 45.58], [-0.07, 6.85, 45.58], [-1.7, 8.13, 43.33], [-0.85, 5.64, 43.33], [-3.47, 5.61, 43.33], [-1.7, 4.39, 41.09], [-4.26, 4.39, 41.09], [-0.07, 6.85, 41.09], [-1.7, 8.13, 38.85], [-0.85, 5.64, 38.85], [-3.47, 5.61, 38.85], [-1.69, 4.39, 36.61], [-4.26, 4.39, 36.62], [-0.07, 6.86, 36.61], [-1.7, 8.14, 34.37], [-0.87, 5.63, 34.38], [-3.48, 5.62, 34.4], [-1.68, 4.4, 32.12], [-4.26, 4.49, 32.19], [-0.06, 6.96, 32.24], [-1.8, 4.28, 54.38], [-0.94, 1.82, 54.38], [-3.63, 9.18, 54.8], [1.7, 5.63, 52.32], [-4.26, 8.13, 52.29], [-0.06, 3.14, 52.24], [-5.1, 6.88, 50.03], [-0.86, 1.89, 50.05], [-0.07, 6.85, 50.06], [1.71, 5.64, 47.82], [-0.85, 5.64, 47.82], [-0.07, 3.11, 47.82], [-5.1, 6.88, 45.58], [-0.85, 1.9, 45.58], [-3.47, 9.35, 45.58], [1.71, 5.64, 43.33], [-4.26, 8.13, 43.33], [-0.07, 3.11, 43.33], [-5.1, 6.88, 41.09], [-0.85, 1.9, 41.09], [-3.47, 9.35, 41.09], [1.71, 5.64, 38.85], [-4.26, 8.13, 38.85], [-0.07, 3.11, 38.85], [-5.1, 6.88, 36.62], [-0.86, 1.9, 36.61], [-3.48, 9.35, 36.61], [1.7, 5.64, 34.36], [-4.27, 8.12, 34.39], [-0.06, 3.12, 34.4], [-5.08, 6.88, 32.07], [-0.84, 1.98, 32.19], [-3.49, 9.41, 32.2]], "largest_force_eV_per_A": 0.04}, "notes_on_the_results": {"warnings": ["Alone, the slab of TiPtSn has states deep in its gap, as a face that isn't fully reconstructed does. Its bare levels, the dipole and the work may therefore be far from a real surface's, and so may the line-up where the crystals hardly bond.", "The joined cell has next to no gap in r²SCAN, so the offsets depend on how the states there are filled."]}, "run_times": ["structure search with the learned potential PET-MAD and D3 (138 atoms): 252 s on 16 vCPUs (AMD EPYC).", "r²SCAN+rVV10 potentials and edges of a bulk crystal in our DFT code, 2 runs (3 to 8 atoms): 4 to 5 s each on 16 vCPUs (AMD EPYC).", "HSE06 band edges of a bulk crystal in our DFT code, 2 runs (3 to 8 atoms): 6 to 8 s each on 16 vCPUs (AMD EPYC).", "r²SCAN+rVV10 relaxation of a slab in our DFT code, 3 runs (66 to 138 atoms): 71 to 385 s each on 16 vCPUs (Intel Xeon).", "r²SCAN+rVV10 single point of a slab in our DFT code, 3 runs (66 to 138 atoms): 66 to 318 s each on 16 vCPUs (Intel Xeon)."]}